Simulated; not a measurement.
{"reaction": "Ru(C2H5)Cp(CO) + Si(OH)(OSiH3)3 → RuH(OSi(OSiH3)3)(C2H5)Cp(CO)", "site": "Si(OH)(OSiH3)3 stands for a lone silanol. The surface is silica.", "fragment": "Ru(C2H5)Cp(CO) is a fragment of the precursor Ru(C2H5)Cp(CO)2, and the cost of making it is left out.", "what": "Oxidative addition. It breaks H–O, and makes Ru–H and Ru–O.", "abbreviations": {"Cp": "cyclopentadienyl, C5H5"}, "about": "In area-selective deposition, unwanted growth often starts at a few sites or flaws of the surface that should stay bare. This is one first reaction at such a site, of a precursor, a fragment of one, an inhibitor, a co-reactant or a by-product. The second reactant is a small molecule that stands for one site of a surface, and its other groups only cap the bonds that would go on into the solid. It's free in the gas, so it lacks the solid's stiffness, crowding and neighbouring sites, and a cap that bends round and binds can set a value or a trend. Each molecule is taken as a monomer, though some dimerise, as many of Al's do. The entropies and rates are those of two free molecules, so they don't give a chance of sticking to a surface. The reaction was listed by rule, so the same pair may react faster in another way, and its molecules may never have been made. A complex may be held by a cap, and needn't be the lowest. Formulas show which atoms were joined at the start, and no multiple bonds.", "method": {"program": "PySCF 2.15.1, in Gaussian basis sets with density fitting. Elements beyond Kr have scalar-relativistic core potentials, and lighter ones no relativity.", "search": "The learned potential OrbMol-v2 searched each molecule's shapes, conformers and spins. It sought the path from random guesses with the bonds half made, and by drawing the free molecules together, and followed each saddle down on both sides. Isomers of one complex are taken to interconvert freely.", "structures": "The lowest few forms of each molecule and the lowest path's saddles were relaxed in ωB97X-D3(BJ), in def2-TZVP with def2-SVP on C and H. So were that path's intermediates, and the reactants' complex and the deepest one where the potential binds them by over 34 kJ/mol, in one whole spin. That functional also gave the harmonic vibrations (by finite differences), the dipoles, the Mayer bond orders and the Hirshfeld charges, whose free atoms are spherical, spin-restricted Hartree–Fock ones.", "energies": "Single points on those structures in def2-TZVPD, with no counterpoise correction. ωB97M-V is the main method, and each molecule has the spin that is lowest in it. Open shells are unrestricted, and so is a singlet saddle, pair's complex or molecule with a partly filled d shell, where ωB97X-D3(BJ) finds that lower. Those states were tested for stability only in that functional, from which the others start. The d⁰ molecules of Cr, Ru and Os were tested too, unless a doubt says otherwise, but are taken as open shells only where all four functionals prefer that by 8 kJ/mol or more, since exact exchange favours it. Other singlet molecules are restricted and untested. r²SCAN has no exact exchange, and usually puts barriers too low. Spin–orbit coupling is left out, but for the levels of free O, OH and halogen atoms, which are from separate first-order PBE0 runs in our DFT code.", "thermal_terms": "Ideal gases at 1 bar, of rigid rotors with unscaled harmonic vibrations, each in one conformer. The entropy of modes under about 100 cm⁻¹ is damped by Grimme's formula. All the methods share these terms.", "rates": "Transition-state theory from the free reactants over each saddle, with Eckart's tunnelling. That is in series with their meeting, as hard spheres 5 Å across, and with the products' parting, by detailed balance with such a meeting (or for a single product, with its falling apart at kT/h). They're forward rates, in the limit of high pressure, with any complex in a steady state. An error of 10 kJ/mol changes one eightfold at 300 °C. The shared entropies' error can be tenfold too, and isn't in the spread."}, "known_errors": ["Against measurements on small molecules, ωB97M-V missed three of our five marks. Its reaction enthalpies are off by 7 kJ/mol on average (8%) in 27 cases with no transition metal, which passed, and by 20 (24%) in 14 with one, which missed. Its 16 rates of abstraction are off threefold on average, which passed. Its 12 other rates are off twentyfold, and their changes between like cases by 106%, which missed. The worst are its only two of transition metals: Ti(NMe2)4 with NH3 is ten million times too slow, for no known reason, and Fe(CO)4 with H2, which changes spin, 20,000 times too fast. Its 20 activation energies are off by 7 kJ/mol (42%), which missed. In that order CCSD(T), which lacks that Ti case, is off by 6%, 16%, elevenfold, eightfold and 21%. Four more cases have no calculated rate. Nearly all the rates are of silanes and germanes, and none is of Mo, W, Ru, Rh or Ir, nor of an exchange between centres, a silylation, an addition to an oxo or a transfer of O.", "In 47 random cases with a rate, most of them small, a separate search from other random starts gave one over ten times higher in 1 (2%), by 300,000 times, and over ten times lower in 2.", "DFT refines only the potential's lowest saddle for a stage, unless that fails. ", "No site's model was checked against a measurement on a surface. So a small difference between two sites may be chance."], "molecules": {"Ru(C2H5)Cp(CO)": {"spin": "singlet", "charges_e": ["Ru +0.29"], "dipole_D": 2.5, "symmetry_number": 1}, "Si(OH)(OSiH3)3": {"spin": "singlet", "reacting_bonds": ["H–O 0.96 Å, order 0.93"], "dipole_D": 0.85, "symmetry_number": 1}, "RuH(OSi(OSiH3)3)(C2H5)Cp(CO)": {"spin": "singlet", "reacting_bonds": ["Ru–H 1.58 Å, order 0.77", "Ru–O 2.06 Å, order 0.53"], "charges_e": ["Ru +0.45"], "dipole_D": 5.88, "symmetry_number": 1}}, "the_parted_bond_in_the_product": "H–O 2.26 Å, order 0.00", "reaction_enthalpy_at_298_K_kJ_mol": {"ωB97M-V": 18.7, "PW6B95-D3(BJ)": 21.1, "PBE0-D3(BJ)": 22.8, "r²SCAN-D4": 3.3, "range": "19.5 kJ/mol, 118% of their mean size", "signs": "agree"}, "of_which_zero_point_kJ_mol": 6.8, "reaction_entropy_at_298_K_J_mol_K": -228.1, "ωB97M-V_reaction_free_energy_at_1_bar_kJ_mol": {"100 °C": 104.3, "200 °C": 127.7, "300 °C": 151.0, "400 °C": 174.2}, "paths": [{"whole_spin": "singlet", "tries": 324, "path": "The lowest found. A lower one may exist.", "stages": [{"saddle_between": "the reactants' complex and the product, by descents on the potential, whose saddle is like this one", "imaginary_mode_cm-1": "1150i", "enthalpy_over_the_free_reactants_at_298_K_kJ_mol": {"ωB97M-V": 65.4, "PW6B95-D3(BJ)": 65.7, "PBE0-D3(BJ)": 61.7, "r²SCAN-D4": 42.6, "range": "23.1 kJ/mol, 39% of their mean size", "signs": "agree"}, "of_which_zero_point_kJ_mol": -1.5, "entropy_at_298_K_J_mol_K": -218.5, "parting": ["H–O 1.39 Å, order 0.25"], "forming": ["Ru–H 1.61 Å, order 0.60", "Ru–O 2.15 Å, order 0.39"], "charge_on_the_first_reactants_atoms_e": 0.28, "structure_Å": "Ru 0.00 0.00 0.00; C -2.04 -0.44 0.32; H -2.58 0.52 0.21; H -2.10 -0.73 1.38; C -2.68 -1.52 -0.55; H -2.64 -1.26 -1.62; H -2.17 -2.49 -0.44; H -3.74 -1.67 -0.29; C 0.78 -1.99 -0.41; H 0.37 -2.64 -1.18; C 1.84 -1.02 -0.60; H 2.34 -0.81 -1.54; C 2.11 -0.42 0.66; H 2.85 0.35 0.86; C 1.24 -1.01 1.63; H 1.18 -0.74 2.69; C 0.45 -1.99 0.98; H -0.33 -2.59 1.45; C -0.58 0.59 -1.66; O -0.92 0.92 -2.70; O -0.55 1.84 0.97; H 0.49 1.53 0.10; Si -0.29 1.97 2.55; O -0.97 3.37 3.04; Si -1.82 4.50 2.18; H -2.22 5.56 3.14; H -3.03 3.89 1.58; H -0.97 5.09 1.12; O -0.93 0.75 3.42; Si -2.43 0.48 4.02; H -2.50 0.93 5.43; H -3.45 1.20 3.22; H -2.70 -0.98 3.96; O 1.30 1.99 2.92; Si 2.48 3.12 2.76; H 1.98 4.29 2.00; H 3.62 2.51 2.02; H 2.95 3.55 4.10"}], "lowest_complexes_found": [{"what": "the reactants' complex", "enthalpy_over_the_free_reactants_at_298_K_kJ_mol": {"ωB97M-V": -46.1, "PW6B95-D3(BJ)": -47.8, "PBE0-D3(BJ)": -47.1, "r²SCAN-D4": -46.4, "range": "1.7 kJ/mol, 4% of their mean size", "signs": "agree"}, "entropy_at_298_K_J_mol_K": -211.4, "parting": ["H–O 0.98 Å, order 0.86"], "forming": ["Ru–H 2.53 Å, order 0.04", "Ru–O 3.48 Å, order 0.00"], "charge_on_the_first_reactants_atoms_e": 0.15}]}], "rates": {"°C": [100, 200, 300, 400], "log10_rate_constant_cm3_per_molecule_and_s": {"ωB97M-V": [-26.7, -24.8, -23.5, -22.6], "PW6B95-D3(BJ)": [-26.7, -24.8, -23.6, -22.6], "PBE0-D3(BJ)": [-26.2, -24.4, -23.2, -22.3], "r²SCAN-D4": [-23.5, -22.3, -21.5, -20.9], "range": [3.2, 2.5, 2.1, 1.7]}, "ωB97M-V_log10_chance_per_collision": [-17.0, -15.2, -14.0, -13.1], "ωB97M-V_limited_at_300_°C_by": "a saddle", "ωB97M-V_tunnelling_factor_at_the_highest_saddle": [2.5, 1.8, 1.5, 1.3]}, "doubts": ["Some of these results are doubtful; see the notes after them."], "notes_on_the_results": {"doubts": ["In ωB97X-D3(BJ) RuH(OSi(OSiH3)3)(C2H5)Cp(CO) has a singlet form at least 75 kJ/mol lower, in which a new C–H bond has formed, so it may not last."]}, "run_times": ["search over shapes, conformers and spins, with the learned potential OrbMol-v2, 2 runs (18 to 20 atoms): 70 to 138 s each on 4 vCPUs (AMD EPYC).", "ωB97X-D3(BJ) relaxations and vibrations, and single points in four functionals, in PySCF (20 atoms): 1,433 s on 8 vCPUs (AMD EPYC).", "ωB97X-D3(BJ) relaxations and vibrations, and single points in four functionals, in PySCF (18 atoms): 841 s on 16 vCPUs (AMD EPYC).", "search over shapes, conformers and spins, with the learned potential OrbMol-v2 (38 atoms): 522 s on 16 vCPUs (AMD EPYC).", "ωB97X-D3(BJ) relaxations and vibrations, and single points in four functionals, in PySCF (38 atoms): 17,997 s on 32 vCPUs (AMD EPYC).", "search for a reaction's path, with the learned potential OrbMol-v2, 3 runs (38 atoms): 2,261 to 2,806 s each on 16 vCPUs (AMD EPYC).", "ωB97X-D3(BJ) saddle search and vibrations, and single points in four functionals, in PySCF (38 atoms): 9,804 s on 32 vCPUs (AMD EPYC).", "ωB97X-D3(BJ) relaxation of a complex, its vibrations, and single points in four functionals, in PySCF (38 atoms): 14,095 s on 32 vCPUs (AMD EPYC)."]}